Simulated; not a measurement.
{"material": "LuPd", "structure_type": "space group Pm-3m", "space_group": "Pm-3m (221)", "method": "Plane-wave PAW DFT, on a perfect, fully ordered crystal. r²SCAN, PBEsol and RPBE each relaxed it at 0 K within its space group, and searched its primitive cell for a lower electronic or magnetic state. Each keeps its own lattice. The main method is r²SCAN, whose lattice and moments any further method takes, with no such search. Spin–orbit coupling is left out unless it's named. The values are thermal means at 295 K over the interpolated bands' Fermi surface, of both spins. ρλ is the resistivity times the mean free path if every state has the same path, and at equal specularity and reflection a lower one usually means that walls and grain boundaries cost less. Its mean is that of the mean conductivity. The ballistic conductance is per area of the named plane. Sheets are counted in the double-zone scheme where the space group sticks bands together. These values have no lab check of their own.", "conventional_cell_by_method": {"r²SCAN": {"a_A": 3.416}, "PBEsol": {"a_A": 3.3896}, "RPBE": {"a_A": 3.4836}}, "primitive_cell_in_r²SCAN": {"vectors_A": [[3.416, 0.0, 0.0], [0.0, 3.416, 0.0], [0.0, 0.0, 3.416]], "fractional_sites": [["Lu", 0.0, 0.0, 0.0], ["Pd", 0.5, 0.5, 0.5]]}, "doubts": ["Some of these results are doubtful; see the notes after them."], "by_method": {"r²SCAN": {"rho_lambda_1e-16_ohm_m2": 8.41, "ballistic_conductance_1e15_S_m2": {"(001)": 0.797, "(110)": 0.899, "(111)": 0.94, "mean over all planes": 0.892}, "area_of_both_spins_per_A2": 36.3, "mean_speed_1e5_m_s": 8.78, "states_per_eV_and_atom": 0.519}, "PBEsol": {"rho_lambda_1e-16_ohm_m2": 8.31, "ballistic_conductance_1e15_S_m2": {"(001)": 0.807, "(110)": 0.908, "(111)": 0.95, "mean over all planes": 0.903}, "area_of_both_spins_per_A2": 36.8, "mean_speed_1e5_m_s": 8.27, "states_per_eV_and_atom": 0.542}, "RPBE": {"rho_lambda_1e-16_ohm_m2": 8.7, "ballistic_conductance_1e15_S_m2": {"(001)": 0.772, "(110)": 0.87, "(111)": 0.908, "mean over all planes": 0.862}, "area_of_both_spins_per_A2": 35.1, "mean_speed_1e5_m_s": 8.07, "states_per_eV_and_atom": 0.581}, "r²SCAN with spin–orbit coupling": {"rho_lambda_1e-16_ohm_m2": 8.5, "ballistic_conductance_1e15_S_m2": {"(001)": 0.785, "(110)": 0.889, "(111)": 0.933, "mean over all planes": 0.882}, "area_of_both_spins_per_A2": 36.0, "mean_speed_1e5_m_s": 8.62, "states_per_eV_and_atom": 0.528}, "LAK": {"rho_lambda_1e-16_ohm_m2": 8.39, "ballistic_conductance_1e15_S_m2": {"(001)": 0.795, "(110)": 0.901, "(111)": 0.945, "mean over all planes": 0.894}, "area_of_both_spins_per_A2": 36.4, "mean_speed_1e5_m_s": 8.97, "states_per_eV_and_atom": 0.51}, "TASK": {"rho_lambda_1e-16_ohm_m2": 8.41, "ballistic_conductance_1e15_S_m2": {"(001)": 0.797, "(110)": 0.901, "(111)": 0.942, "mean over all planes": 0.892}, "area_of_both_spins_per_A2": 36.4, "mean_speed_1e5_m_s": 9.65, "states_per_eV_and_atom": 0.476}, "HSE06": {"rho_lambda_1e-16_ohm_m2": 8.39, "ballistic_conductance_1e15_S_m2": {"(001)": 0.798, "(110)": 0.901, "(111)": 0.942, "mean over all planes": 0.893}, "area_of_both_spins_per_A2": 36.4, "mean_speed_1e5_m_s": 10.0, "states_per_eV_and_atom": 0.459}}, "mean_rho_lambda": {"range_across_methods_as_percent_of_their_mean": 4.6, "over_copper's_in_the_same_functional": {"r²SCAN": 1.28, "PBEsol": 1.27, "RPBE": 1.26, "r²SCAN with spin–orbit coupling": 1.29, "LAK": 1.27, "TASK": 1.28, "HSE06": 1.28}}, "sheets_in_r²SCAN_at_0_K_with_at_least_1_percent_of_the_area": [{"copies": 1, "form": "open", "percent_of_the_area": 85.0, "mean_speed_1e5_m_s": 9.13}, {"copies": 1, "form": "closed, around electrons", "percent_of_the_area": 15.0, "mean_speed_1e5_m_s": 6.69}], "percent_of_the_projected_states_within_0.1_eV_of_the_Fermi_level_in_r²SCAN": {"Lu s": 9, "Lu p": 4, "Lu d": 55, "Pd s": 5, "Pd p": 7, "Pd d": 19}, "notes_on_the_results": {"doubts": ["In PBEsol the program warned that its phonons hadn't converged with their meshes."]}, "run_times": ["r²SCAN relaxation of the crystal, with a search for lower electronic states, in the DFT code (2 atoms): 33 s on 32 vCPUs (AMD EPYC 9755).", "PBEsol relaxation of the crystal, with a search for lower electronic states, in the DFT code (2 atoms): 34 s on 32 vCPUs (Intel Xeon).", "RPBE relaxation of the crystal, with a search for lower electronic states, in the DFT code (2 atoms): 27 s on 32 vCPUs (AMD EPYC 9755).", "r²SCAN Fermi surface, in the DFT code (2 atoms): 8 s on 16 vCPUs (AMD EPYC 9755).", "PBEsol Fermi surface, in the DFT code (2 atoms): 3 s on 16 vCPUs (AMD EPYC 9R45).", "RPBE Fermi surface, in the DFT code (2 atoms): 6 s on 16 vCPUs (Intel Xeon).", "r²SCAN with spin–orbit coupling Fermi surface, in the DFT code (2 atoms): 14 s on 16 vCPUs (Intel Xeon 6975P-C).", "LAK Fermi surface, in the DFT code (2 atoms): 7 s on 16 vCPUs (AMD EPYC).", "TASK Fermi surface, in the DFT code (2 atoms): 4 s on 16 vCPUs (AMD EPYC 9R45).", "HSE06 Fermi surface, in the DFT code (2 atoms): 12 s on 16 vCPUs (Intel Xeon)."]}